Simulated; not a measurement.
{"material": "Pnma TiSi(110) on P3₁21 GeO₂(10-11)", "family": "metals on semiconductors and insulators", "design": {"substrate": "GeO2 P3_121", "film": "TiSi", "fit": 1}, "method": "One abrupt interface between two stoichiometric slabs in vacuum, at 0 K, with the film strained to the substrate. Each crystal was relaxed beforehand in r²SCAN+rVV10 in VASP. The learned potential PET-MAD ranked its faces and endings, and with D3 chose the arrangement, and but for a ferromagnet set the film's thinning and inner displacements and each slab's far face, which DFT holds as they are. r²SCAN+rVV10 in our DFT code (PAW, 480 eV, dipole correction) relaxed up to 6 Å on each side of the interface, and the same atoms of each slab alone, for up to three pairs of endings. The values are those of the pair with the highest work of separation less what its two cuts cost in the potential. Band edges are those of the unstrained bulk crystals in HSE06, plus any spin–orbit shift from r²SCAN in VASP, lined up by the atoms' potentials in each slab's middle, and followed to the interface along any field there.", "check_against_measurements": {"summary": "The barriers were compared with published measurements on 249 pairs, whatever face was measured and with a pair's two barriers related by its measured gap, and were 0.45 eV off for electrons and 0.53 for holes (root mean square), with the largest misses on wide gaps. Their differences between two substrates under one metal beat predicting none, though for electrons only narrowly without the gaps of over 5 eV, but those between two metals on one substrate didn't: they were 0.44 eV off against 0.38, though 70% of those measured at 0.2 eV or more had the right sign. The works were compared with those of 62 pairs, mostly from liquid drops on ceramics or glass and then raised by 28% (the median by which the solid metals' calculated surface energies exceed their liquids' measured surface tensions), and were 0.76 J/m² too high on average, most of all on nitrides, SiC and diamond, and their differences were worse than predicting none (1.04 against 0.54 J/m²). The dipole is unchecked. Where two metals' barriers were calculated to differ by 0.65 eV or more, the measured difference was typically a third of that, so a ranking of metals is the calculation's, and may not hold in real contacts. The 25 electron barriers that were calculated at 0.6 eV or less, with 1.5 eV or more for holes, were 0.5 eV too low on average. About a fifth of the library was added after this comparison: most of its magnets, ordered alloys and semimetals, every crystal of over 24 atoms, and those with Pr, Nd or a noble gas. Eleven electron barriers with those metals, seven of them Cr's, were then 0.77 eV off, or 0.43 without Cr on BN, which was 2.2 eV too low. Three more were stopped unfinished.", "properties": {"electron barrier": {"bar": "missed, with an error in a change of substrate of 0.63 eV, against a bar of 0.40 and 1.31 for predicting no change", "least_change_taken_as_resolved": "0.65 eV"}, "hole barrier": {"bar": "missed, with an error in a change of substrate of 0.80 eV, against a bar of 0.40 and 1.71 for predicting no change", "least_change_taken_as_resolved": "0.8 eV"}}, "failed": {"a barrier's change between two metals on one substrate": "an error of 0.44 eV, against a bar of 0.40 and 0.38 for predicting no change", "work of separation": "an error in a change of 1.04 J/m², against a bar of 0.45 and 0.54 for predicting no change"}}, "known_limit": "Against measurements of liquid metals on crystals with a gap, this method's works of separation did worse than predicting no change. They are those of ideal, clean faces, and can be many times the measured ones, above all on diamond, SiC and nitrides. Where a line on other endings gives only their values, their warnings weren't printed. Such an ending may have a field, charge in its bands, next to no gap or rearranged atoms, as about half of those in a test of junctions did.", "warnings": ["Nothing tests whether the two crystals would react, or whether this interface could be grown. Other faces, endings or oxygen contents can give very different values."], "caution": "Some of these results are doubtful; see the notes after them.", "substrate": {"formula": "GeO2", "space_group": "P3_121", "lattice_lengths_A": [4.927, 4.927, 5.651], "face": "(10-11)", "cells_in_the_ending": 1, "outer_planes_before_relaxing": "O, GeO at 0.9 Å, GeO₂ at 1.3 Å, GeO at 1.8 Å", "hse06_gap_eV": 5.43, "spin_orbit_coupling_included": true, "bare_ionisation_energy_eV": 9.49, "bare_electron_affinity_eV": 4.05}, "film": {"formula": "TiSi", "space_group": "Pnma", "lattice_lengths_A": [6.5, 3.627, 4.988], "face": "(110)", "cells_in_the_ending": 1, "outer_planes_before_relaxing": "Ti, Si₂ at 0.6 Å, Ti at 1.1 Å, Ti at 1.6 Å", "bare_work_function_eV": 4.05}, "fit": "2 cells of TiSi(110) on 2 of GeO₂(10-11), with [001] along [1-210], in 69.8 Å² and 172 atoms; the film is strained by −1.2% and −4.9% in the plane and +1.5% along its normal", "values": {"electron_barrier_eV": 0.38, "hole_barrier_eV": 5.05, "work_of_separation_J_per_m2": 1.72, "shortest_distance_across_A": 1.78, "interface_dipole_eV": -0.38}, "standard_errors": {"electron_barrier_eV": 0.2, "hole_barrier_eV": 0.2}, "definitions": {"electron_barrier_eV": "The substrate's conduction edge less the Fermi level.", "hole_barrier_eV": "The Fermi level less the substrate's valence edge.", "work_of_separation_J_per_m2": "The energy to part the interface into two relaxed slabs, with the film still strained.", "shortest_distance_across_A": "The shortest distance between an atom of the substrate and one of the film.", "interface_dipole_eV": "How far joining raises the film's levels against the substrate's, from where a common vacuum level puts them.", "standard_errors": "Rough allowances for tied endings, a field in a slab or charge in r²SCAN's bands. They aren't statistical, and leave out the method's own error."}, "search": ["the learned potential PET-MAD, with D3's dispersion, relaxed 64 placings of 2 pairs of endings, and has a work of separation of 2.43 J/m² for this one", "GeO₂ ends, before relaxing and in one cell of its face, in O, GeO at 0.9 Å, GeO₂ at 1.3 Å, GeO at 1.8 Å", "TiSi ends, before relaxing and in one cell of its face, in Ti, Si₂ at 0.6 Å, Ti at 1.1 Å, Ti at 1.6 Å"], "other_endings": ["in the same DFT with TiSi ending in Si, Ti at 0.4 Å, Ti at 0.9 Å, Si₂ at 1.4 Å, which ranks 0.08 J/m² behind: electron barrier 0.92 eV, hole barrier 4.51 eV, dipole −0.65 eV and work of separation 1.73 J/m²"], "bonding": "shortest distance across 1.78 Å (Si–O, the film's atom first); contacts within 1.17 times their covalent radii and 0.7 Å of both atoms' shortest: Si–O 2.9 per nm² at 1.78–1.82 Å, Ti–O 7.2 per nm² at 2.10–2.34 Å, Si–Ge 1.4 per nm² at 2.41 Å, Ti–Ge 1.4 per nm² at 2.64 Å", "structure": {"cell_A": [[4.927, 0.0, 0.0], [0.0, 14.162, 0.0], [0.0, 0.0, 46.08]], "symbols": "O O Ge O Ge O Ge O O O O Ge O Ge O Ge O O O O Ge O Ge O Ge O O O O Ge O Ge O Ge O O O O Ge O Ge O Ge O O O O Ge O Ge O Ge O O O O Ge O Ge O Ge O O O O Ge O Ge O Ge O O O O Ge O Ge O Ge O O O O Ge O Ge O Ge O O O O Ge O Ge O Ge O O O O Ge O Ge O Ge O O Ti Si Si Ti Ti Si Si Ti Ti Si Si Ti Ti Si Si Ti Ti Si Si Ti Ti Si Si Ti Ti Si Si Ti Ti Si Si Ti Ti Si Si Ti Ti Si Si Ti Ti Si Si Ti Ti Si Si Ti Ti Si Si Ti Ti Si Si Ti Ti Si Si Ti Ti Si Si Ti", "substrate_atoms": 108, "positions_from_the_learned_potential_A": [[1.52, 1.93, 6.67], [4.48, 4.03, 7.38], [3.96, 14.14, 8.77], [2.32, 5.78, 7.96], [0.6, 2.66, 7.82], [4.75, 6.81, 8.51], [3.93, 5.26, 8.42], [4.39, 1.62, 8.82], [1.4, 3.35, 9.3], [3.9, 4.8, 10.13], [1.8, 6.72, 10.72], [1.16, 2.75, 10.9], [2.0, 1.22, 11.2], [2.81, 5.28, 11.36], [4.5, 2.46, 11.58], [3.62, 1.0, 11.79], [1.73, 4.05, 11.93], [3.76, 5.78, 12.72], [3.76, 0.46, 13.43], [1.73, 2.19, 14.21], [3.56, 5.3, 14.39], [4.37, 3.77, 14.68], [2.73, 0.87, 14.77], [1.91, 5.05, 14.87], [1.1, 3.52, 15.16], [4.19, 6.62, 15.33], [3.76, 1.27, 16.12], [1.3, 3.04, 16.83], [4.19, 4.77, 17.62], [3.56, 0.79, 17.79], [1.91, 6.34, 18.08], [0.26, 3.44, 18.18], [1.91, 0.54, 18.28], [3.56, 6.09, 18.57], [4.19, 2.12, 18.74], [1.3, 3.85, 19.53], [3.76, 5.61, 20.24], [4.14, 0.26, 21.06], [1.08, 3.37, 21.19], [1.87, 1.87, 21.63], [2.68, 6.0, 21.53], [4.34, 3.14, 21.62], [3.56, 1.63, 21.97], [1.72, 4.68, 22.16], [3.7, 6.4, 22.89], [3.85, 1.25, 23.67], [1.89, 2.89, 25.12], [3.61, 5.71, 24.47], [4.64, 4.35, 24.68], [2.94, 1.54, 25.1], [2.12, 5.66, 25.44], [0.98, 4.21, 26.0], [2.05, 14.16, 25.49], [3.92, 1.29, 26.57], [3.99, 9.01, 6.67], [2.02, 11.11, 7.38], [1.49, 7.06, 8.77], [4.78, 12.87, 7.96], [3.07, 9.74, 7.82], [2.28, 13.89, 8.51], [1.46, 12.34, 8.42], [1.93, 8.7, 8.82], [3.87, 10.43, 9.3], [1.43, 11.88, 10.13], [4.27, 13.8, 10.72], [3.62, 9.83, 10.9], [4.47, 8.3, 11.2], [0.34, 12.36, 11.36], [2.04, 9.54, 11.58], [1.15, 8.08, 11.79], [4.19, 11.13, 11.93], [1.3, 12.86, 12.72], [1.3, 7.54, 13.43], [4.19, 9.28, 14.21], [1.1, 12.38, 14.39], [1.91, 10.85, 14.68], [0.26, 7.95, 14.77], [4.37, 12.13, 14.87], [3.56, 10.6, 15.16], [1.73, 13.71, 15.33], [1.3, 8.36, 16.12], [3.76, 10.12, 16.83], [1.73, 11.85, 17.62], [1.1, 7.87, 17.79], [4.37, 13.42, 18.08], [2.73, 10.52, 18.18], [4.37, 7.62, 18.28], [1.1, 13.17, 18.57], [1.73, 9.2, 18.74], [3.76, 10.93, 19.53], [1.3, 12.69, 20.24], [1.69, 7.34, 21.04], [3.58, 10.45, 21.2], [4.37, 8.95, 21.64], [0.25, 13.11, 21.56], [1.93, 10.19, 21.71], [1.12, 8.67, 22.01], [4.22, 11.77, 22.16], [1.24, 13.55, 22.93], [1.34, 8.12, 23.69], [4.43, 9.9, 24.86], [1.25, 12.87, 24.52], [2.22, 11.43, 24.6], [0.36, 8.44, 25.07], [4.66, 12.66, 25.35], [3.61, 11.23, 25.7], [4.09, 7.17, 25.46], [1.29, 8.32, 26.62], [4.07, 2.55, 39.41], [1.62, 1.81, 39.3], [4.2, 12.08, 39.13], [1.67, 4.27, 38.45], [0.42, 14.07, 37.96], [2.84, 13.48, 37.85], [0.39, 2.28, 37.31], [2.89, 1.62, 36.91], [4.14, 4.34, 36.49], [1.76, 3.65, 36.01], [4.17, 13.76, 35.76], [1.67, 13.1, 35.37], [0.4, 1.64, 34.84], [2.8, 0.96, 34.43], [0.33, 4.03, 34.18], [2.87, 3.33, 33.75], [4.14, 13.14, 33.27], [1.74, 12.45, 32.86], [4.21, 1.35, 32.59], [1.67, 0.66, 32.18], [0.41, 3.39, 31.67], [2.83, 2.71, 31.29], [0.31, 12.81, 31.01], [2.84, 12.14, 30.55], [4.08, 0.68, 30.17], [1.66, 0.02, 29.73], [4.23, 2.96, 29.29], [1.7, 2.38, 29.08], [0.31, 12.35, 28.49], [2.94, 4.4, 28.08], [0.23, 0.73, 27.78], [2.69, 14.04, 27.5], [4.07, 9.63, 39.41], [1.62, 8.89, 39.3], [4.2, 5.0, 39.13], [1.67, 11.35, 38.45], [0.42, 6.99, 37.96], [2.84, 6.4, 37.85], [0.39, 9.36, 37.31], [2.89, 8.7, 36.91], [4.14, 11.42, 36.49], [1.76, 10.73, 36.01], [4.17, 6.68, 35.76], [1.67, 6.01, 35.37], [0.4, 8.72, 34.84], [2.8, 8.04, 34.43], [0.33, 11.11, 34.18], [2.87, 10.41, 33.75], [4.14, 6.06, 33.27], [1.73, 5.39, 32.87], [4.21, 8.42, 32.55], [1.68, 7.75, 32.11], [0.41, 10.45, 31.65], [2.82, 9.79, 31.23], [0.36, 5.75, 30.96], [2.89, 5.07, 30.61], [4.16, 7.82, 30.05], [1.79, 7.06, 29.6], [4.17, 10.18, 29.23], [1.64, 9.47, 29.0], [0.5, 5.0, 28.48], [2.68, 11.54, 27.88], [0.34, 7.4, 27.82], [2.84, 6.71, 27.23]], "relaxed_positions_A": [[1.52, 1.93, 6.67], [4.48, 4.03, 7.38], [3.96, 14.14, 8.77], [2.32, 5.78, 7.96], [0.6, 2.66, 7.82], [4.75, 6.81, 8.51], [3.93, 5.26, 8.42], [4.39, 1.62, 8.82], [1.4, 3.35, 9.3], [3.9, 4.8, 10.13], [1.8, 6.72, 10.72], [1.16, 2.75, 10.9], [2.0, 1.22, 11.2], [2.81, 5.28, 11.36], [4.5, 2.46, 11.58], [3.62, 1.0, 11.79], [1.73, 4.05, 11.93], [3.76, 5.78, 12.72], [3.76, 0.46, 13.43], [1.73, 2.19, 14.21], [3.56, 5.3, 14.39], [4.37, 3.77, 14.68], [2.73, 0.87, 14.77], [1.91, 5.05, 14.87], [1.1, 3.52, 15.16], [4.19, 6.62, 15.33], [3.76, 1.27, 16.12], [1.3, 3.04, 16.83], [4.19, 4.77, 17.62], [3.56, 0.79, 17.79], [1.91, 6.34, 18.08], [0.26, 3.44, 18.18], [1.91, 0.54, 18.28], [3.56, 6.09, 18.57], [4.19, 2.12, 18.74], [1.3, 3.85, 19.53], [3.76, 5.61, 20.24], [4.16, 0.27, 21.05], [1.08, 3.38, 21.2], [1.87, 1.86, 21.57], [2.69, 6.01, 21.55], [4.33, 3.14, 21.58], [3.56, 1.62, 21.97], [1.72, 4.69, 22.14], [3.72, 6.41, 22.88], [3.85, 1.24, 23.65], [1.91, 2.93, 25.02], [3.62, 5.72, 24.47], [4.65, 4.36, 24.62], [2.95, 1.57, 25.1], [2.11, 5.69, 25.39], [0.98, 4.23, 25.98], [2.06, 14.2, 25.47], [3.98, 1.27, 26.52], [3.99, 9.01, 6.67], [2.02, 11.11, 7.38], [1.49, 7.06, 8.77], [4.78, 12.87, 7.96], [3.07, 9.74, 7.82], [2.28, 13.89, 8.51], [1.46, 12.34, 8.42], [1.93, 8.7, 8.82], [3.87, 10.43, 9.3], [1.43, 11.88, 10.13], [4.27, 13.8, 10.72], [3.62, 9.83, 10.9], [4.47, 8.3, 11.2], [0.34, 12.36, 11.36], [2.04, 9.54, 11.58], [1.15, 8.08, 11.79], [4.19, 11.13, 11.93], [1.3, 12.86, 12.72], [1.3, 7.54, 13.43], [4.19, 9.28, 14.21], [1.1, 12.38, 14.39], [1.91, 10.85, 14.68], [0.26, 7.95, 14.77], [4.37, 12.13, 14.87], [3.56, 10.6, 15.16], [1.73, 13.71, 15.33], [1.3, 8.36, 16.12], [3.76, 10.12, 16.83], [1.73, 11.85, 17.62], [1.1, 7.87, 17.79], [4.37, 13.42, 18.08], [2.73, 10.52, 18.18], [4.37, 7.62, 18.28], [1.1, 13.17, 18.57], [1.73, 9.2, 18.74], [3.76, 10.93, 19.53], [1.3, 12.69, 20.24], [1.69, 7.36, 21.04], [3.57, 10.46, 21.21], [4.37, 8.95, 21.6], [0.26, 13.12, 21.58], [1.92, 10.18, 21.69], [1.11, 8.67, 22.03], [4.21, 11.78, 22.14], [1.27, 13.55, 22.93], [1.34, 8.12, 23.7], [4.47, 9.93, 24.81], [1.28, 12.88, 24.55], [2.26, 11.45, 24.58], [0.37, 8.45, 25.1], [4.67, 12.67, 25.33], [3.64, 11.23, 25.71], [4.08, 7.19, 25.43], [1.26, 8.3, 26.67], [4.09, 2.5, 39.44], [1.64, 1.76, 39.34], [4.22, 12.03, 39.16], [1.69, 4.22, 38.49], [0.44, 14.02, 37.99], [2.86, 13.43, 37.89], [0.41, 2.23, 37.34], [2.91, 1.57, 36.94], [4.16, 4.29, 36.52], [1.78, 3.6, 36.04], [4.19, 13.71, 35.79], [1.69, 13.05, 35.4], [0.42, 1.59, 34.87], [2.82, 0.91, 34.47], [0.35, 3.98, 34.21], [2.89, 3.28, 33.78], [4.16, 13.09, 33.31], [1.76, 12.4, 32.88], [4.24, 1.32, 32.62], [1.7, 0.64, 32.2], [0.45, 3.35, 31.68], [2.88, 2.68, 31.31], [0.33, 12.79, 31.03], [2.86, 12.13, 30.56], [4.11, 0.64, 30.18], [1.67, 0.0, 29.74], [4.25, 2.92, 29.27], [1.72, 2.37, 29.12], [0.32, 12.37, 28.5], [2.95, 4.35, 28.08], [0.25, 0.76, 27.79], [2.69, 14.08, 27.49], [4.09, 9.58, 39.44], [1.64, 8.84, 39.34], [4.22, 4.95, 39.16], [1.69, 11.3, 38.49], [0.44, 6.94, 37.99], [2.86, 6.35, 37.89], [0.41, 9.32, 37.34], [2.91, 8.65, 36.94], [4.16, 11.37, 36.52], [1.78, 10.68, 36.04], [4.19, 6.63, 35.79], [1.69, 5.97, 35.4], [0.42, 8.67, 34.87], [2.82, 7.99, 34.47], [0.35, 11.06, 34.21], [2.89, 10.36, 33.78], [4.16, 6.01, 33.31], [1.75, 5.34, 32.89], [4.22, 8.39, 32.58], [1.7, 7.73, 32.13], [0.43, 10.41, 31.65], [2.85, 9.76, 31.22], [0.39, 5.73, 30.97], [2.92, 5.05, 30.62], [4.18, 7.8, 30.06], [1.81, 7.05, 29.6], [4.19, 10.16, 29.2], [1.65, 9.46, 28.97], [0.54, 4.96, 28.47], [2.67, 11.56, 27.89], [0.29, 7.35, 27.83], [2.83, 6.67, 27.24]], "largest_force_eV_per_A": 0.014}, "notes_on_the_results": {"warnings": ["Alone, the slab of GeO₂ has states deep in its gap, as a face that isn't fully reconstructed does. Its bare levels, the dipole and the work may therefore be far from a real surface's.", "The Fermi level has reached r²SCAN's own conduction band, whose carriers hold it back, so the barriers are less sure. The edges are read just behind the relaxed atoms."]}, "run_times": ["structure search with the learned potential PET-MAD and D3 (172 atoms): 461 s on 16 vCPUs (AMD EPYC).", "r²SCAN+rVV10 potentials and edges of a bulk crystal in our DFT code (9 atoms): 4 s on 16 vCPUs (AMD EPYC).", "HSE06 band edges of a bulk crystal in our DFT code (9 atoms): 9 s on 16 vCPUs (AMD EPYC).", "r²SCAN+rVV10 relaxation of a slab in our DFT code, 5 runs (64 to 172 atoms): 43 to 413 s each on 16 vCPUs (AMD EPYC).", "r²SCAN+rVV10 single point of a slab in our DFT code, 5 runs (64 to 172 atoms): 32 to 354 s each on 16 vCPUs (AMD EPYC)."]}